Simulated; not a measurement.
{"subject": "a clean grain boundary", "material": "C (diamond)", "boundary": "Σ3 (55-1)/(117)[1-10] asymmetric tilt boundary", "method": "Plane-wave PAW DFT in our DFT code, at 0 K, without vibrations or spin–orbit coupling. The cell is a periodic bicrystal of 174 atoms, with two equivalent boundaries about 11 Å apart. r²SCAN relaxed its atoms (to 0.01 eV/Å, from a shaken start in place of the program's test for saddles) and its third vector, with the other two held at r²SCAN's bulk lattice. The boundary's energy is the bicrystal's excess over the perfect crystal, on the same k-points in the plane. The work of separation is the energy to part one boundary into two faces in the same repeat, so it has no plastic work and no larger reconstruction. The faces are as the cut leaves them, and may keep part of the boundary. r²SCAN relaxed the faces on a coarser mesh, and their energy is on the bicrystal's. The values in HSE06 and PBEsol are single points on r²SCAN's structures, scaled evenly to each method's own bulk volume. The bicrystal's mesh has 10 k-points (6 in HSE06), a Gaussian smearing of 0.01 eV is extrapolated to none, and the smooth cutoff's middle is 450 eV in r²SCAN, 390 eV in HSE06 and 450 eV in PBEsol. The search for lower electronic states was on for these energies.", "search": "Potentials only proposed the structures. 3,566 trials, many with annealing, varied the grains' slide and the boundary's number of atoms, in repeats of up to 2 coincidence cells. Most ran on Tersoff's and Kumagai's potentials for silicon, scaled to this lattice, and the learned potential PET-MAD ranked the best. The first two searches, which were independent, ended on the same energy. No other form came close on the potential, and r²SCAN relaxed this one. The cut is the weakest that the potential found among 144 flat and wavy ones, with the two weakest compared in r²SCAN.", "lab_check": "Our energies of semiconductors' boundaries have no lab check, as we found no usable measurement in Si or Ge.", "our_tests": "These are of samples from all our crystals. Of 62 boundaries searched again, about three times as long and from other seeds, 4 fell by 3 to 5% in energy and no other by over 1%. In 30, grains 1.7 times as thick changed the energy by 1.3% on average (at most 6.5%), and the excess volume by 0.03 Å (10% of its mean). Relaxing 13 again, with no symmetry and the program's own tolerances and test for saddles, left 12 within 0.5%, while one grain of the other transformed. On six, VASP's r²SCAN was within 3% of our DFT code's in the work of separation, and in the energy within 4%, or 0.003 J/m² for a twin of 0.02.", "doubts": ["Its work of separation is an upper bound, as a larger repeat or a further search may find a weaker cut.", "Some of these results are doubtful; see the notes after them."], "geometry": {"disorientation_deg": 60.0, "lower_grain's_directions": {"x": "[1-10]", "y": "[-1 -1 -10]"}, "r²SCAN_lattice_constants_A": [3.56, 3.56, 3.56], "in_series": ["the misorientation of the (111) twin, on other planes through [1-10], at 43.3° (the plane's inclination to (111))"]}, "boundary_energy_J_m2": {"r²SCAN": 3.036, "HSE06": 3.174, "PBEsol": 2.923}, "work_of_separation_J_m2": {"r²SCAN": 7.98, "HSE06": 8.78, "PBEsol": 8.71}, "agreement": "The methods agree on the sign of the boundary's energy, and span 8% of r²SCAN's value. The methods agree on the sign of the work of separation, and span 10% of r²SCAN's value.", "r²SCAN_plain_faces": {"about": "r²SCAN relaxed the perfect crystal's slab, 14 Å thick or more and in its smallest repeat, at the flat cut on this plane that the potential found weakest. Where the grains' planes differ, it's the mean of their two slabs. The work to those faces is the work of that cleaving less the boundary's energy.", "work_of_cleaving_the_perfect_crystal_J_m2": 10.9, "work_of_separation_to_those_faces_J_m2": 7.87}, "r²SCAN_form": {"about": "A bond joins atoms within 1.93 Å. An atom is disturbed if its nearest shells, of twelve or more atoms, lie, as a root mean square, over a tenth of the shortest bond from their places in either grain. A hole's radius is the distance from its middle to the nearest nucleus. Counts are for one boundary.", "excess_volume_A3_per_A2": 0.21, "repeat_in_coincidence_cells": 2, "repeat's_area_A2": 45.3, "the_boundary's_plane_is": "no mirror or glide plane", "disturbed_atoms_per_nm2": 79.5, "net_bonds_missing_per_nm2": 2.2, "bonds_cut_in_separation_per_nm2": 22.1, "shortest_distances_A": {"bicrystal": {"C–C": 1.43}, "bulk": {"C–C": 1.54}}, "roomiest_hole's_radius_A": {"bicrystal": 1.89, "bulk": 1.54}}, "r²SCAN_sites": {"about": "The 12 most disturbed of the boundary's unlike sites, and then the bulk's.", "columns": ["element", "height_over_the_boundary_A", "in_each_repeat", "bonds", "shortest_bond_A", "mean_bond_A", "voronoi_volume_A3", "bader_charge_e", "moment_muB"], "rows": [["C", -0.95, 1, 4, 1.45, 1.55, 5.7, 0.04, 0.01], ["C", -0.32, 1, 3, 1.5, 1.52, 7.3, -0.09, 0.31], ["C", 1.48, 1, 4, 1.55, 1.6, 6.5, -0.04, 0.0], ["C", 1.48, 1, 4, 1.55, 1.6, 6.5, -0.04, 0.0], ["C", -0.1, 1, 4, 1.53, 1.56, 5.7, -0.01, 0.0], ["C", 1.11, 1, 4, 1.54, 1.55, 5.8, 0.0, 0.02], ["C", -0.01, 1, 4, 1.56, 1.57, 6.1, -0.01, 0.0], ["C", -1.56, 1, 4, 1.53, 1.55, 5.8, 0.0, 0.0], ["C", -0.38, 1, 4, 1.45, 1.52, 5.6, 0.02, 0.01], ["C", 1.09, 1, 4, 1.53, 1.55, 5.7, -0.01, 0.02], ["C", -1.54, 1, 4, 1.56, 1.57, 6.0, -0.01, 0.02], ["C", 0.18, 1, 3, 1.48, 1.49, 7.1, -0.07, -0.31], ["C", "bulk", null, 4, 1.54, 1.54, 5.6, 0.0, 0.0]]}, "band_edges_eV": {"about": "The bicrystal's levels are of its sampled k-points alone, which can miss their extremes by tenths of an eV, and a level within about 0.05 eV of an edge can't be told from it. The grains' edges are the perfect crystal's, aligned by the potentials at the atoms in their middles, and where the grains differ, the edge nearer to midgap is taken, and their offset alone narrows the cell's gap. A level beyond its edge, or a gap wider than the crystal's, comes from that sampling or the thin grains, and means only that no level was found in the gap there.", "r²SCAN": {"gap": 1.86, "the_perfect_crystal's_gap": 4.36, "highest_filled_level_over_the_valence_edge": -0.06, "lowest_empty_level_over_the_conduction_edge": -2.36, "upper_grain's_edges_over_the_lower's": -0.2}, "HSE06": {"gap": 2.61, "the_perfect_crystal's_gap": 5.36, "highest_filled_level_over_the_valence_edge": 0.0, "lowest_empty_level_over_the_conduction_edge": -2.56, "upper_grain's_edges_over_the_lower's": -0.19}, "PBEsol": {"gap": 1.49, "the_perfect_crystal's_gap": 4.04, "highest_filled_level_over_the_valence_edge": -0.05, "lowest_empty_level_over_the_conduction_edge": -2.38, "upper_grain's_edges_over_the_lower's": -0.21}}, "r²SCAN_structure": {"about": "The relaxed bicrystal, in Cartesian Å. One boundary lies at z = 11.06, and the other at about 1.", "cell": [[5.035, 0.0, 0.0], [-1.259, 8.989, 0.0], [1.258, -3.685, 22.113]], "atoms": ["C -0.62 6.05 0.02", "C 1.88 6.05 0.02", "C 4.40 3.56 0.47", "C 1.90 3.58 0.47", "C 3.15 6.21 0.78", "C 3.11 0.17 0.88", "C 0.66 0.17 0.88", "C 0.63 6.15 0.93", "C 4.40 1.05 0.97", "C 1.89 1.11 1.05", "C 3.15 3.73 1.28", "C 0.63 3.68 1.34", "C 0.63 5.02 1.90", "C 3.15 7.20 1.92", "C 0.63 7.27 2.02", "C -0.63 8.12 2.03", "C 1.89 8.12 2.03", "C 4.40 1.80 2.38", "C 1.89 1.82 2.41", "C 3.15 2.75 2.50", "C 0.63 2.67 2.52", "C 1.76 5.40 3.02", "C -0.50 5.40 3.02", "C 3.15 6.19 3.05", "C 0.63 6.38 3.28", "C 0.62 -0.11 3.42", "C 3.15 -0.12 3.42", "C 4.40 0.77 3.53", "C 1.89 0.77 3.54", "C 3.15 3.45 3.89", "C 0.63 3.40 3.93", "C 1.86 4.31 4.06", "C 4.43 4.31 4.06", "C 3.15 6.94 4.45", "C 0.63 7.03 4.56", "C -0.64 7.85 4.59", "C 1.90 7.85 4.60", "C 1.89 1.48 4.91", "C 4.41 1.49 4.92", "C 3.15 2.38 5.01", "C 0.63 2.36 5.05", "C 1.88 5.02 5.45", "C 4.41 5.02 5.46", "C 3.15 5.90 5.58", "C 0.63 5.91 5.62", "C 0.62 -0.44 5.95", "C 3.16 -0.43 5.96", "C 1.88 0.43 6.05", "C 4.42 0.44 6.07", "C 3.15 3.08 6.39", "C 0.63 3.09 6.43", "C 4.40 3.97 6.56", "C 1.89 3.97 6.56", "C 3.15 6.63 6.97", "C 0.63 6.61 7.00", "C -0.63 7.50 7.10", "C 1.89 7.50 7.10", "C 1.87 1.13 7.41", "C 4.42 1.14 7.42", "C 3.15 1.96 7.45", "C 0.63 2.05 7.56", "C 4.38 4.68 7.95", "C 1.91 4.68 7.95", "C 3.15 5.58 8.08", "C 0.63 5.54 8.12", "C 3.14 -0.77 8.48", "C 0.63 -0.77 8.48", "C 1.88 0.12 8.59", "C 4.41 0.11 8.59", "C 3.15 2.61 8.73", "C 0.63 2.80 8.96", "C 4.27 3.58 8.99", "C 2.02 3.59 9.00", "C 3.15 6.31 9.49", "C 0.63 6.24 9.51", "C 1.88 7.16 9.60", "C -0.63 7.19 9.63", "C 1.89 0.87 9.98", "C 4.40 0.86 9.98", "C 3.15 1.71 10.00", "C 0.63 1.79 10.09", "C 3.15 3.97 10.11", "C 3.15 5.31 10.67", "C 0.63 5.26 10.73", "C 3.14 -1.11 10.96", "C 0.63 -1.05 11.04", "C 3.15 2.83 11.09", "C 1.92 -0.17 11.13", "C 4.37 -0.17 11.13", "C 0.63 2.78 11.24", "C 1.88 5.41 11.54", "C 4.41 5.43 11.55", "C 1.90 2.93 11.99", "C 4.40 2.94 11.99", "C 1.88 6.82 12.15", "C 4.41 6.85 12.17", "C 4.00 0.42 12.54", "C 2.29 0.42 12.54", "C 1.90 4.34 12.65", "C 4.40 4.35 12.65", "C 4.40 -2.00 13.03", "C 1.90 -2.00 13.03", "C 4.36 1.84 13.10", "C 1.93 1.84 13.10", "C 0.63 4.51 13.51", "C 3.15 4.51 13.52", "C 4.36 -0.60 13.64", "C 1.93 -0.60 13.64", "C 0.63 1.99 13.95", "C 3.15 2.06 14.02", "C 0.63 5.92 14.14", "C 3.14 5.92 14.14", "C 0.63 -0.41 14.47", "C 3.15 -0.45 14.56", "C 0.63 3.43 14.61", "C 3.15 3.45 14.64", "C 4.41 6.10 15.01", "C 1.89 6.09 15.02", "C 0.63 0.98 15.11", "C 3.15 0.98 15.14", "C 4.41 3.62 15.50", "C 1.88 3.61 15.50", "C 5.66 -1.48 15.61", "C 3.15 -1.50 15.66", "C 4.41 1.16 16.00", "C 1.88 1.16 16.00", "C 4.41 5.03 16.12", "C 1.88 5.03 16.13", "C 4.41 -1.31 16.50", "C 1.88 -1.31 16.51", "C 4.41 2.56 16.62", "C 1.88 2.56 16.63", "C 3.15 5.20 17.00", "C 0.62 5.21 17.00", "C 4.41 0.10 17.12", "C 1.88 0.10 17.13", "C 3.15 2.74 17.50", "C 0.63 2.74 17.50", "C 4.41 -2.37 17.62", "C 1.88 -2.37 17.62", "C 3.15 0.28 17.99", "C 0.63 0.27 18.00", "C 3.15 4.15 18.12", "C 0.63 4.15 18.13", "C 3.15 -2.19 18.47", "C 5.66 -2.20 18.51", "C 3.15 1.69 18.62", "C 0.62 1.69 18.63", "C 1.89 4.32 18.98", "C 4.40 4.32 19.02", "C 3.15 -0.79 19.11", "C 5.66 -0.79 19.12", "C 1.89 1.85 19.48", "C 4.40 1.87 19.52", "C 3.15 -3.23 19.56", "C 4.40 5.71 19.66", "C 1.89 -0.62 19.98", "C 4.40 -0.61 19.98", "C 1.89 3.25 20.11", "C 4.40 3.31 20.17", "C 4.36 -3.08 20.48", "C 1.93 -3.08 20.48", "C 1.89 0.79 20.60", "C 4.40 0.80 20.61", "C 0.67 3.46 21.03", "C 3.10 3.47 21.03", "C 4.40 -1.69 21.10", "C 1.90 -1.68 21.10", "C 0.64 0.96 21.47", "C 3.14 0.96 21.47", "C 1.04 4.88 21.59", "C 2.74 4.88 21.59", "C 5.66 -1.55 21.95", "C 3.15 -1.52 21.98"]}, "notes_on_the_results": {"doubts": ["On the final mesh the cleaved cell has a force of 0.3 eV/Å left.", "The bicrystal was relaxed, and its form chosen, in an electronic state 0.07 eV above the one whose energy is given.", "In r²SCAN and HSE06 the bicrystal is spin-polarised.", "In r²SCAN, HSE06 and PBEsol the cleaved cell is spin-polarised."]}, "run_times": ["search for the boundary's low forms, on Tersoff's potential for silicon (in LAMMPS) and the learned potential PET-MAD, 2 runs: 1,076 to 1,111 s each on 16 vCPUs (AMD EPYC, Intel Xeon).", "search for the boundary's low forms, on Kumagai's potential for silicon (in LAMMPS) and the learned potential PET-MAD, 2 runs: 882 to 1,293 s each on 16 vCPUs (AMD EPYC, Intel Xeon).", "r²SCAN relaxation of the bulk, in our DFT code (2 atoms): 4 s on 16 vCPUs (AMD EPYC).", "r²SCAN relaxation of one form of the boundary, with single points of it and of the perfect crystal, in our DFT code (174 atoms): 177 s on 16 vCPUs (Intel Xeon).", "r²SCAN single points of the bicrystal and the perfect crystal, in our DFT code (174 atoms): 28 s on one H100.", "search for the weakest cut, on the learned potential PET-MAD (174 atoms): 278 s on 16 vCPUs (AMD EPYC).", "r²SCAN relaxation and single point of the cleaved cell, in our DFT code, 4 runs (58 to 174 atoms): 27 to 102 s each on one H100.", "HSE06 relaxation of the bulk, in our DFT code (2 atoms): 16 s on 16 vCPUs (AMD EPYC).", "HSE06 single points of the bicrystal and the perfect crystal, in our DFT code (174 atoms): 49 s on one H100.", "HSE06 single point of the cleaved cell, in our DFT code (174 atoms): 91 s on one H100.", "PBEsol relaxation of the bulk, in our DFT code (2 atoms): 5 s on 16 vCPUs (AMD EPYC).", "PBEsol single points of the bicrystal and the perfect crystal, in our DFT code (174 atoms): 30 s on one H100.", "PBEsol single point of the cleaved cell, in our DFT code (174 atoms): 24 s on one H100.", "search for the perfect crystal's weakest flat cut, on the learned potential PET-MAD (58 atoms): 67 s on 8 vCPUs (AMD EPYC)."]}